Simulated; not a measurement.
{"material": "Pm-3m RuAl(110) on P6₃/mmc MoSe₂(0001)", "family": "metals on semiconductors and insulators", "design": {"substrate": "MoSe2", "film": "RuAl", "fit": 1}, "method": "One abrupt interface between two stoichiometric slabs in vacuum, at 0 K, with the film strained to the substrate. Indices are on the axes of each space group's standard setting. Each crystal was relaxed beforehand in r²SCAN+rVV10 in VASP. The learned potential PET-MAD ranked its faces and endings, and with D3 chose the arrangement, and but for magnetic metals and some other magnets set the film's thinning and inner displacements and each slab's far face, which DFT holds as they are. r²SCAN+rVV10 in our DFT code (PAW, 480 eV, dipole correction) relaxed up to 6 Å on each side of the interface, and the same atoms of each slab alone, for up to three pairs of endings. The values are those of the pair with the highest work of separation less the cost of its two cuts, which is the potential's less what the bare slabs gain in DFT. Band edges are those of the unstrained bulk crystals in HSE06, plus any spin–orbit shift from r²SCAN in VASP, lined up by the atoms' potentials in each slab's middle, and followed to the interface along any field there.", "check_against_measurements": {"summary": "The barriers were compared with published measurements on 249 pairs, whatever face was measured and with a pair's two barriers related by its measured gap, and were 0.45 eV off for electrons and 0.53 for holes (root mean square), with the largest misses on wide gaps. Their differences between two substrates under one metal beat predicting none, though for electrons only narrowly without the gaps of over 5 eV, but those between two metals on one substrate didn't: they were 0.44 eV off against 0.38, though 70% of those measured at 0.2 eV or more had the right sign. The works were compared with those of 62 pairs, mostly from liquid drops on ceramics or glass and then raised by 28% (the median by which the solid metals' calculated surface energies exceed their liquids' measured surface tensions), and were 0.76 J/m² too high on average, most of all on nitrides, SiC and diamond, and their differences were worse than predicting none (1.04 against 0.54 J/m²). The dipole is unchecked. Where two metals' barriers were calculated to differ by 0.65 eV or more, the measured difference was typically a third of that, so a ranking of metals is the calculation's, and may not hold in real contacts. The 25 electron barriers that were calculated at 0.6 eV or less, with 1.5 eV or more for holes, were 0.5 eV too low on average. About a fifth of the library was added after this comparison: most of its magnets, ordered alloys and semimetals, every crystal of over 24 atoms, and those with Pr, Nd or a noble gas. Eleven electron barriers with those metals, seven of them Cr's, were then 0.77 eV off, or 0.43 without Cr on BN, which was 2.2 eV too low. Three more were stopped unfinished.", "properties": {"electron barrier": {"bar": "missed, with an error in a change of substrate of 0.63 eV, against a bar of 0.40 and 1.31 for predicting no change", "least_change_taken_as_resolved": "0.65 eV"}, "hole barrier": {"bar": "missed, with an error in a change of substrate of 0.80 eV, against a bar of 0.40 and 1.71 for predicting no change", "least_change_taken_as_resolved": "0.8 eV"}}, "failed": {"a barrier's change between two metals on one substrate": "an error of 0.44 eV, against a bar of 0.40 and 0.38 for predicting no change", "work of separation": "an error in a change of 1.04 J/m², against a bar of 0.45 and 0.54 for predicting no change"}}, "known_limit": "Against measurements of liquid metals on crystals with a gap, this method's works of separation did worse than predicting no change. They are those of ideal, clean faces, and can be many times the measured ones, above all on diamond, SiC and nitrides.", "warnings": ["Nothing tests how far the two crystals would react in time, or whether this interface could be grown. Other faces, endings or oxygen contents can give very different values."], "substrate": {"formula": "MoSe2", "space_group": "P6_3/mmc", "lattice_lengths_A": [3.31, 3.31, 13.126], "face": "(0001)", "cells_in_the_ending": 1, "outer_planes_before_relaxing": "Se, Mo at 1.7 Å", "on_the_relaxed_bare_face": "each element's outermost atom lies at a depth of 0.0 Å for Se and 1.7 Å for Mo", "hse06_gap_eV": 1.4, "r2scan_rvv10_gap_without_spin_orbit_coupling_eV": 1.0, "spin_orbit_coupling_included": true, "bare_ionisation_energy_eV": 5.4, "bare_electron_affinity_eV": 4.0}, "film": {"formula": "RuAl", "space_group": "Pm-3m", "lattice_lengths_A": [2.979, 2.979, 2.979], "face": "(110)", "cells_in_the_ending": 1, "outer_planes_before_relaxing": "RuAl, RuAl at 2.1 Å", "on_the_relaxed_bare_face": "each element's outermost atom lies at a depth of 0.0 Å for Al and 0.0 Å for Ru", "note": "The lattice lengths are the unstrained crystal's, and the bare levels the strained film's.", "bare_work_function_eV": 4.85}, "fit": "4 cells of RuAl(110) on 5 of MoSe₂(0001), with [001] along [1-100], in 47.4 Å² and 108 atoms; the film is strained by −1.8% and −3.8% in the plane and +2.2% along its normal", "values": {"electron_barrier_eV": 0.58, "hole_barrier_eV": 0.82, "work_of_separation_J_per_m2": 1.24, "shortest_distance_across_A": 2.42, "interface_dipole_eV": 0.27}, "standard_errors": {}, "definitions": {"electron_barrier_eV": "The substrate's conduction edge less the Fermi level.", "hole_barrier_eV": "The Fermi level less the substrate's valence edge.", "work_of_separation_J_per_m2": "The energy to part the interface into two relaxed slabs, with the film still strained.", "shortest_distance_across_A": "The shortest distance between an atom of the substrate and one of the film.", "interface_dipole_eV": "How far joining raises the film's levels against the substrate's, from where a common vacuum level puts them."}, "search": ["the learned potential PET-MAD, with D3's dispersion, relaxed 32 placings, and has a work of separation of 1.51 J/m² for this one", "MoSe₂ ends, before relaxing and in one cell of its face, in Se, Mo at 1.7 Å", "RuAl ends, before relaxing and in one cell of its face, in RuAl, RuAl at 2.1 Å"], "other_endings": [], "bonding": "shortest distance across 2.42 Å (Ru–Se, the film's atom first); contacts within 1.17 times their covalent radii and 0.7 Å of both atoms' shortest: Ru–Se 10.5 per nm² at 2.42–2.89 Å", "structure": {"cell_A": [[0.0, 5.733, 0.0], [-8.275, -2.867, 0.0], [0.0, 0.0, 50.4]], "symbols": "Se Mo Se Se Mo Se Se Mo Se Se Mo Se Se Mo Se Se Mo Se Se Mo Se Se Mo Se Se Mo Se Se Mo Se Se Mo Se Se Mo Se Se Mo Se Se Mo Se Se Mo Se Se Mo Se Se Mo Se Se Mo Se Se Mo Se Se Mo Se Ru Al Ru Al Ru Al Ru Al Ru Al Ru Al Ru Al Ru Al Ru Al Ru Al Ru Al Ru Al Ru Al Ru Al Ru Al Ru Al Ru Al Ru Al Ru Al Ru Al Ru Al Ru Al Ru Al Ru Al", "substrate_atoms": 60, "positions_from_the_learned_potential_A": [[-4.96, 0.96, 7.13], [-6.62, 1.91, 8.79], [-4.96, 0.95, 10.44], [-6.62, 1.91, 13.72], [-4.96, 0.96, 15.38], [-6.62, 1.91, 17.04], [-4.96, 0.96, 20.29], [-6.62, 1.91, 21.95], [-4.96, 0.96, 23.6], [-6.63, 1.91, 26.81], [-4.97, 0.97, 28.48], [-6.69, 1.93, 30.14], [-1.65, 0.96, 7.13], [-3.31, 1.91, 8.79], [-1.65, 0.95, 10.44], [-3.31, 1.91, 13.72], [-1.66, 0.96, 15.38], [-3.31, 1.91, 17.04], [-1.66, 0.96, 20.29], [-3.31, 1.91, 21.95], [-1.66, 0.96, 23.6], [-3.3, 1.9, 26.81], [-1.63, 0.97, 28.47], [-3.3, 1.94, 30.13], [-3.31, 3.82, 7.13], [-4.96, -0.96, 8.79], [-3.31, 3.82, 10.44], [-4.96, -0.96, 13.72], [-3.31, 3.82, 15.38], [-4.96, -0.96, 17.04], [-3.31, 3.82, 20.29], [-4.96, -0.96, 21.95], [-3.31, 3.82, 23.6], [-4.96, -0.94, 26.8], [-3.3, 3.83, 28.42], [-4.89, -0.94, 30.13], [-6.62, -1.91, 7.13], [-8.27, -0.96, 8.79], [-6.62, -1.91, 10.44], [0.0, 1.91, 13.72], [-6.62, -1.91, 15.38], [0.0, 1.91, 17.04], [-6.62, -1.91, 20.29], [0.0, 1.91, 21.95], [-6.62, -1.91, 23.6], [-8.25, -0.96, 26.81], [-6.59, -1.91, 28.46], [-8.2, -0.94, 30.14], [-8.27, 0.96, 7.13], [-1.65, 4.78, 8.79], [-8.27, 0.95, 10.44], [-1.66, 4.78, 13.72], [0.0, 3.82, 15.38], [-1.66, 4.78, 17.04], [0.0, 3.82, 20.29], [-1.66, 4.78, 21.95], [0.0, 3.82, 23.6], [-1.65, 4.8, 26.79], [-0.02, 3.82, 28.46], [-1.71, 4.79, 30.13], [-5.38, -0.88, 43.27], [-7.45, -2.32, 43.25], [-7.44, -0.88, 41.12], [-5.38, 3.41, 41.14], [-5.38, -0.88, 39.0], [-7.44, -2.32, 38.99], [-7.44, -0.88, 36.85], [-5.37, 3.42, 36.87], [-5.38, -0.88, 34.72], [-7.44, -2.32, 34.7], [-7.49, -0.88, 32.5], [-5.37, 3.4, 32.7], [-1.24, 4.85, 43.27], [-3.31, 3.42, 43.25], [-3.31, -0.88, 41.12], [-1.24, 3.41, 41.14], [-1.24, 4.85, 39.0], [-3.31, 3.42, 38.99], [-3.31, -0.88, 36.84], [-1.24, 3.42, 36.87], [-1.23, 4.85, 34.72], [-3.31, 3.43, 34.67], [-3.31, -0.89, 32.4], [-1.24, 3.4, 32.7], [-5.38, 1.98, 43.27], [-7.45, 0.55, 43.25], [-7.44, 1.98, 41.12], [-5.38, 0.55, 41.14], [-5.38, 1.98, 39.0], [-7.44, 0.55, 38.99], [-7.45, 1.98, 36.85], [-5.37, 0.55, 36.87], [-5.37, 1.98, 34.76], [-7.44, 0.55, 34.7], [-7.39, 1.99, 32.5], [-5.37, 0.56, 32.7], [-1.24, 1.98, 43.27], [-3.31, 0.55, 43.25], [-3.31, 1.98, 41.12], [-1.24, 0.55, 41.14], [-1.24, 1.98, 39.0], [-3.31, 0.55, 38.99], [-3.31, 1.98, 36.84], [-1.24, 0.55, 36.87], [-1.25, 1.98, 34.76], [-3.31, 0.53, 34.67], [-3.31, 1.98, 32.5], [-1.24, 0.56, 32.7]], "relaxed_positions_A": [[-4.96, 0.96, 7.13], [-6.62, 1.91, 8.79], [-4.96, 0.95, 10.44], [-6.62, 1.91, 13.72], [-4.96, 0.96, 15.38], [-6.62, 1.91, 17.04], [-4.96, 0.96, 20.29], [-6.62, 1.91, 21.95], [-4.96, 0.96, 23.6], [-6.63, 1.92, 26.8], [-4.98, 0.97, 28.46], [-6.69, 1.93, 30.12], [-1.65, 0.96, 7.13], [-3.31, 1.91, 8.79], [-1.65, 0.95, 10.44], [-3.31, 1.91, 13.72], [-1.66, 0.96, 15.38], [-3.31, 1.91, 17.04], [-1.66, 0.96, 20.29], [-3.31, 1.91, 21.95], [-1.66, 0.96, 23.6], [-3.3, 1.9, 26.79], [-1.63, 0.96, 28.46], [-3.3, 1.94, 30.11], [-3.31, 3.82, 7.13], [-4.96, -0.96, 8.79], [-3.31, 3.82, 10.44], [-4.96, -0.96, 13.72], [-3.31, 3.82, 15.38], [-4.96, -0.96, 17.04], [-3.31, 3.82, 20.29], [-4.96, -0.96, 21.95], [-3.31, 3.82, 23.6], [-4.96, -0.93, 26.77], [-3.3, 3.83, 28.39], [-4.89, -0.95, 30.1], [-6.62, -1.91, 7.13], [-8.27, -0.96, 8.79], [-6.62, -1.91, 10.44], [0.0, 1.91, 13.72], [-6.62, -1.91, 15.38], [0.0, 1.91, 17.04], [-6.62, -1.91, 20.29], [0.0, 1.91, 21.95], [-6.62, -1.91, 23.6], [-8.25, -0.95, 26.8], [-6.58, -1.9, 28.44], [-8.19, -0.94, 30.12], [-8.27, 0.96, 7.13], [-1.65, 4.78, 8.79], [-8.27, 0.95, 10.44], [-1.66, 4.78, 13.72], [0.0, 3.82, 15.38], [-1.66, 4.78, 17.04], [0.0, 3.82, 20.29], [-1.66, 4.78, 21.95], [0.0, 3.82, 23.6], [-1.65, 4.81, 26.77], [-0.03, 3.83, 28.44], [-1.72, 4.78, 30.1], [-5.38, -0.89, 43.33], [-7.44, -2.32, 43.31], [-7.44, -0.89, 41.18], [-5.37, 3.41, 41.2], [-5.37, -0.89, 39.06], [-7.44, -2.32, 39.05], [-7.44, -0.89, 36.89], [-5.37, 3.41, 36.91], [-5.38, -0.89, 34.76], [-7.44, -2.32, 34.73], [-7.47, -0.88, 32.53], [-5.37, 3.4, 32.73], [-1.24, 4.84, 43.33], [-3.31, 3.41, 43.31], [-3.31, -0.89, 41.18], [-1.24, 3.41, 41.2], [-1.24, 4.84, 39.06], [-3.31, 3.41, 39.05], [-3.31, -0.89, 36.89], [-1.24, 3.41, 36.91], [-1.23, 4.84, 34.76], [-3.31, 3.43, 34.72], [-3.31, -0.88, 32.51], [-1.24, 3.4, 32.73], [-5.38, 1.98, 43.33], [-7.44, 0.55, 43.31], [-7.44, 1.98, 41.18], [-5.37, 0.54, 41.2], [-5.37, 1.98, 39.06], [-7.44, 0.54, 39.05], [-7.44, 1.98, 36.89], [-5.37, 0.54, 36.91], [-5.37, 1.98, 34.79], [-7.44, 0.55, 34.73], [-7.41, 1.98, 32.53], [-5.38, 0.56, 32.73], [-1.24, 1.98, 43.33], [-3.31, 0.55, 43.31], [-3.31, 1.98, 41.18], [-1.24, 0.54, 41.2], [-1.24, 1.98, 39.06], [-3.31, 0.54, 39.05], [-3.31, 1.98, 36.89], [-1.24, 0.54, 36.91], [-1.24, 1.98, 34.79], [-3.31, 0.53, 34.73], [-3.3, 1.97, 32.54], [-1.23, 0.56, 32.73]], "largest_force_eV_per_A": 0.033}, "run_times": ["structure search with the learned potential PET-MAD and D3 (108 atoms): 106 s on 16 vCPUs (AMD EPYC).", "r²SCAN+rVV10 potentials and edges of a bulk crystal in our DFT code (6 atoms): 5 s on 16 vCPUs (AMD EPYC).", "HSE06 band edges of a bulk crystal in our DFT code (6 atoms): 9 s on 16 vCPUs (AMD EPYC).", "r²SCAN+rVV10 relaxation of a slab in our DFT code, 3 runs (48 to 108 atoms): 27 to 283 s each on 16 vCPUs (AMD EPYC).", "r²SCAN+rVV10 single point of a slab in our DFT code, 3 runs (48 to 108 atoms): 31 to 324 s each on 16 vCPUs (AMD EPYC, Intel Xeon)."]}